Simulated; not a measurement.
{"property": "binding of a point defect to a dislocation", "host": "Ir", "host_structure": "fcc", "dislocation": "1/2⟨110⟩ edge dislocation", "burgers_vector": "1/2⟨110⟩, 2.71 Å long", "line": "⟨112⟩", "glide_plane": "{111}", "defect": "Ge in place of Ir", "series": ["Substitutes for Ir, and its vacancy, at the 1/2⟨110⟩ edge dislocation in Ir, by defect", "Ge in place of Ir at the dislocations of Ir, by dislocation", "Substitutional Ge at the 1/2⟨110⟩ edge dislocation in fcc elements, by host"], "definition": "The defect's energy in the perfect crystal less that at its best place found at the core, each over the same cell without it, so that a positive value means attraction. The defect is defined by the atoms added and removed, and may take any shape.", "cell": "A periodic cell of 744 atoms, 9.4 Å long along the line, has two straight dislocations of opposite sign. Each lies 24 Å from the nearest other, and the cell was strained to cancel its mean normal stresses across the line, which leaves shear stresses of up to 1.7 GPa. Like dislocations repeat every 42 Å on a glide plane, which makes a split or spread core narrower than a lone one. One dislocation takes the defect.", "method": "Plane-wave PAW DFT in our DFT code, at 0 K, with no vibrations or spin–orbit coupling. Every run has a cutoff of 330 eV (the middle of its fade, and below the program's default for many elements), with our DFT code's larger frozen core for Ir, and Gaussian smearing of 0.25 eV. PBEsol relaxed the structures, at its own lattice. The values in r²SCAN and RPBE are single points on those, scaled to each one's own volume. Each supercell's energy follows our DFT code's search for lower electronic states, magnetic ones included. The reference is a perfect supercell of 288 atoms with the same length along the line. Forces are under 0.02 eV/Å, with the atoms over 11 Å across the line from the defect held, on a 1×1×2 k-mesh that is shifted by a quarter step. Half-shifted meshes of 2×2×7 and 3×3×7 in the two cells, run from the same moments with no new search, change PBEsol's binding by -0.07 eV, which is added to each method's value. They also decide between places within 0.08 eV.", "search": "At the core the learned potential PET-MAD made 47 relaxations, from unlike sites and from random leaps. DFT relaxed 6 structures: the lowest of those and some sites picked for their strain or bonding. The perfect crystal was searched likewise, with 1 in DFT.", "known_errors": "This kind of calculation narrowly missed its check against measurements. r²SCAN gave 9 of 13 bindings within a factor of 1.5 (median error 18%), while H in Al, N in Fe, O in Ta and Ag in Al were 36 to 70% too weak. Differences between like cases had 13 of 16 signs right, but a median error of 53%, where 50% was allowed. That covers only the hosts Al, Fe, Ni, Cu, Ag, Ta and W. In a test with embedded-atom potentials, this cell bound a vacancy 16% more strongly in Al and 26% more strongly in Cu than a cell over twice as wide. In 5 DFT repeats, a line at least half as long again changed the binding by 0.015 eV (3%) on average. In 11 random cases, a search twice as wide and from another seed changed none by over 0.03 eV (3%). On nine bindings in Al, Cu, Mo and W, eight of them in smaller cells, r²SCAN in VASP differed by 0.012 eV (2%) on average, and by at most 0.035 eV (9%). On 27 in Al, Nb and Ta it differed by 0.029 eV (4%) on average, and most for Fe, whose moments differed too: by 0.12 eV (14%) in Ta, and by 0.23 eV in Nb, where our DFT code found no binding. In 58 tests of r²SCAN, PBEsol and RPBE on small cells, these settings gave forces within 0.5% of those at 600 eV with the default cores.", "binding_energy_eV": {"PBEsol": 0.92, "r²SCAN": 1.02, "RPBE": 0.93}, "agreement": "All find attraction. They span 0.10 eV, or 10% of their mean size.", "by_place": {"about": "PBEsol's binding at each unlike place that it relaxed, on the relaxations' mesh, plus the finer meshes' change of the best place's binding. So the other rows can be 0.1 eV off.", "columns": ["x from the core's middle (Å)", "y", "the clean site's volume (% over the crystal's)", "nearest atoms", "binding (eV)"], "rows": [[-3.1, 1.4, 8.3, "9 Ir at 2.47–3.01 Å", 0.92], [-2.7, -0.9, -1.8, "11 Ir at 2.50–2.90 Å", 0.74], [3.6, -0.9, -2.1, "11 Ir at 2.50–2.86 Å", 0.66], [-4.0, -0.9, -2.1, "11 Ir at 2.50–2.85 Å", 0.64], [3.7, -3.2, -3.4, "12 Ir at 2.57–2.78 Å", 0.11], [18.2, -0.3, 0.0, "12 Ir at 2.70–2.74 Å", -0.01, "between the dislocations"]]}, "structures_in_PBEsol": {"about": "Of the main states. Atoms are given in Å from the guest, with z along the line, and at the core y normal to {111}. The crystal's nearest neighbours are 2.71 Å apart. A Löwdin charge depends on its basis, and suits only a comparison of the two places.", "clean_core": {"atoms_unlike_the_crystal's_by_common_neighbour_analysis_in_4.69_ang_of_line": {"hcp": 8, "other": 9}}, "at_the_core": {"ang_from_the_core's_middle": 3.4, "side": "away from the extra half-plane (stretched)", "clean_site's_Voronoi_volume_percent_over_the_crystal's": 8.3, "nearest_atoms": "9 Ir at 2.47–3.01 Å", "ang_off_its_site": 0.22, "host_atoms_that_moved_over_0.3_bonds": 0, "Lowdin_charge_e": -0.37, "moment_added_to_the_cell_muB": 0.0, "atoms": ["Ge 0.00 0.00 0.00", "Ir 0.29 -2.03 -1.38", "Ir 1.48 1.99 0.43", "Ir -1.52 2.08 0.35", "Ir -1.75 -0.09 1.95", "Ir 1.57 -0.10 2.23", "Ir -0.96 -2.40 1.00", "Ir -0.10 1.97 -1.99", "Ir 1.61 -2.36 0.91", "Ir 1.66 -0.04 -2.51", "Ir 3.09 -0.10 -0.16", "Ir -3.19 0.00 -0.45", "Ir -1.77 -0.10 -2.76", "Ir -0.07 1.98 2.75", "Ir -2.24 -2.32 -1.32", "Ir 2.87 -2.38 -1.43", "Ir 0.32 -2.34 3.29"]}, "in_the_perfect_crystal": {"nearest_atoms": "12 Ir at 2.71–2.72 Å", "ang_off_its_site": 0.0, "host_atoms_that_moved_over_0.3_bonds": 0, "Lowdin_charge_e": -0.38, "moment_added_to_the_cell_muB": 0.0, "atoms": ["Ge 0.00 0.00 0.00", "Ir -1.36 0.00 -2.34", "Ir 1.35 0.00 2.35", "Ir 1.36 -2.22 -0.78", "Ir -1.36 0.00 2.35", "Ir -1.36 2.22 0.78", "Ir 1.36 0.00 -2.35", "Ir 0.00 -2.22 1.57", "Ir 0.00 2.22 -1.57", "Ir -1.36 -2.22 -0.78", "Ir 1.36 2.22 0.78", "Ir 2.72 0.00 0.00", "Ir -2.72 0.00 0.00", "Ir 2.70 -2.21 1.56", "Ir 0.00 -2.21 -3.12", "Ir 0.00 2.21 3.12", "Ir -2.70 2.21 -1.56", "Ir -2.70 -2.21 1.56", "Ir 2.70 2.21 -1.56"]}}, "run_times": ["PBEsol relaxation of the host alone in the dipole's cell, with a search for lower electronic states, in our DFT code (744 atoms): 332 s on one H200.", "a search of a defect's sites and shapes, with the learned potential PET-MAD, 2 runs (288 to 744 atoms): 119 to 234 s each on 16 vCPUs (AMD EPYC).", "PBEsol relaxation of the defect in the dipole's cell, with a search for lower electronic states, in our DFT code, 5 runs (744 atoms): 302 to 346 s each on one H200.", "PBEsol relaxation of the defect in the dipole's cell, with a search for lower electronic states, in our DFT code (744 atoms): 347 s on one H100.", "PBEsol single point of the host alone in the dipole's cell, on a finer mesh, in our DFT code (744 atoms): 432 s on one H100.", "PBEsol single point of the defect in the dipole's cell, on a finer mesh, in our DFT code (744 atoms): 274 s on one H200.", "r²SCAN single point of the defect in the dipole's cell, with a search for lower electronic states, in our DFT code (744 atoms): 420 s on one H200.", "r²SCAN single point of the host alone in the dipole's cell, with a search for lower electronic states, in our DFT code (744 atoms): 437 s on one H100.", "RPBE single point of the defect in the dipole's cell, with a search for lower electronic states, in our DFT code (744 atoms): 255 s on one H200.", "RPBE single point of the host alone in the dipole's cell, with a search for lower electronic states, in our DFT code (744 atoms): 259 s on one H100.", "PBEsol relaxation of the host alone in the perfect supercell, with a search for lower electronic states, in our DFT code (288 atoms): 1,248 s on 16 vCPUs (AMD EPYC).", "PBEsol relaxation of the defect in the perfect supercell, with a search for lower electronic states, in our DFT code (288 atoms): 2,717 s on 16 vCPUs (Intel Xeon).", "PBEsol single point of the host alone in the perfect supercell, on a finer mesh, in our DFT code (288 atoms): 49 s on one H200.", "PBEsol single point of the defect in the perfect supercell, on a finer mesh, in our DFT code (288 atoms): 64 s on one H200.", "r²SCAN single point of the defect in the perfect supercell, with a search for lower electronic states, in our DFT code (288 atoms): 3,187 s on 16 vCPUs (AMD EPYC).", "r²SCAN single point of the host alone in the perfect supercell, with a search for lower electronic states, in our DFT code (288 atoms): 2,017 s on 16 vCPUs (AMD EPYC).", "RPBE single point of the defect in the perfect supercell, with a search for lower electronic states, in our DFT code (288 atoms): 1,628 s on 16 vCPUs (Intel Xeon).", "RPBE single point of the host alone in the perfect supercell, with a search for lower electronic states, in our DFT code (288 atoms): 1,355 s on 16 vCPUs (AMD EPYC)."]}